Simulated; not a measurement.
{"material": "P4₂/n Hf₃Ge(100) on P2/c Lu₂WO₆(100)", "family": "metals on semiconductors and insulators", "design": {"substrate": "Lu2WO6", "film": "Hf3Ge", "fit": 1}, "method": "One abrupt interface between two stoichiometric slabs in vacuum, at 0 K, with the film strained to the substrate. Indices are on the axes of each space group's standard setting. Each crystal was relaxed beforehand in r²SCAN+rVV10 in VASP. The learned potential PET-MAD ranked its faces and endings, and with D3 chose the arrangement, and but for magnetic metals and some other magnets set the film's thinning and inner displacements and each slab's far face, which DFT holds as they are. r²SCAN+rVV10 in our DFT code (PAW, 480 eV, dipole correction) relaxed up to 6 Å on each side of the interface, and the same atoms of each slab alone, for up to three pairs of endings. The values are those of the pair with the highest work of separation less the cost of its two cuts, which is the potential's less what the bare slabs gain in DFT. Band edges are those of the unstrained bulk crystals in HSE06, plus any spin–orbit shift from r²SCAN in VASP, lined up by the atoms' potentials in each slab's middle, and followed to the interface along any field there.", "check_against_measurements": {"summary": "The barriers were compared with published measurements on 249 pairs, whatever face was measured and with a pair's two barriers related by its measured gap, and were 0.45 eV off for electrons and 0.53 for holes (root mean square), with the largest misses on wide gaps. Their differences between two substrates under one metal beat predicting none, though for electrons only narrowly without the gaps of over 5 eV, but those between two metals on one substrate didn't: they were 0.44 eV off against 0.38, though 70% of those measured at 0.2 eV or more had the right sign. The works were compared with those of 62 pairs, mostly from liquid drops on ceramics or glass and then raised by 28% (the median by which the solid metals' calculated surface energies exceed their liquids' measured surface tensions), and were 0.76 J/m² too high on average, most of all on nitrides, SiC and diamond, and their differences were worse than predicting none (1.04 against 0.54 J/m²). The dipole is unchecked. Where two metals' barriers were calculated to differ by 0.65 eV or more, the measured difference was typically a third of that, so a ranking of metals is the calculation's, and may not hold in real contacts. The 25 electron barriers that were calculated at 0.6 eV or less, with 1.5 eV or more for holes, were 0.5 eV too low on average. About a fifth of the library was added after this comparison: most of its magnets, ordered alloys and semimetals, every crystal of over 24 atoms, and those with Pr, Nd or a noble gas. Eleven electron barriers with those metals, seven of them Cr's, were then 0.77 eV off, or 0.43 without Cr on BN, which was 2.2 eV too low. Three more were stopped unfinished.", "properties": {"electron barrier": {"bar": "missed, with an error in a change of substrate of 0.63 eV, against a bar of 0.40 and 1.31 for predicting no change", "least_change_taken_as_resolved": "0.65 eV"}, "hole barrier": {"bar": "missed, with an error in a change of substrate of 0.80 eV, against a bar of 0.40 and 1.71 for predicting no change", "least_change_taken_as_resolved": "0.8 eV"}}, "failed": {"a barrier's change between two metals on one substrate": "an error of 0.44 eV, against a bar of 0.40 and 0.38 for predicting no change", "work of separation": "an error in a change of 1.04 J/m², against a bar of 0.45 and 0.54 for predicting no change"}}, "known_limit": "Against measurements of liquid metals on crystals with a gap, this method's works of separation did worse than predicting no change. They are those of ideal, clean faces, and can be many times the measured ones, above all on diamond, SiC and nitrides. Where our DFT code holds a lanthanide's 4f shell in the core, it uses pslibrary's PAW files with an added f projector. That projector was set by agreement with VASP, so a repeat in VASP isn't wholly independent.", "warnings": ["The 4f electrons of Lu are held in the core, as for a trivalent atom, by pslibrary's PAW files with an added f projector that was set by agreement with VASP.", "Only those faces of Lu₂WO₆ that have small cells were tried, so it may have one of lower energy.", "Only those faces of Hf₃Ge that have small cells were tried, so it may have one of lower energy.", "Nothing tests how far the two crystals would react in time, or whether this interface could be grown. Other faces, endings or oxygen contents can give very different values."], "caution": "Some of these results are doubtful; see the notes after them.", "substrate": {"formula": "Lu2WO6", "space_group": "P2/c", "lattice_lengths_A": [7.454, 5.209, 11.105], "face": "(100)", "cells_in_the_ending": 1, "outer_planes_before_relaxing": "LuO₂, O₂ at 1.1 Å, W₂O₂ at 1.7 Å, Lu₂O₂ at 2.2 Å (the cut goes through a plane of Lu₂O₄, and leaves it partly filled, with LuO₂)", "on_the_relaxed_bare_face": "each element's outermost atom lies at a depth of 0.0 Å for O, 1.0 Å for Lu and 1.6 Å for W", "hse06_gap_eV": 4.74, "r2scan_rvv10_gap_without_spin_orbit_coupling_eV": 3.73, "spin_orbit_coupling_included": true, "bare_ionisation_energy_eV": 8.36, "bare_electron_affinity_eV": 3.62}, "film": {"formula": "Hf3Ge", "space_group": "P4_2/n", "lattice_lengths_A": [10.888, 10.888, 5.394], "face": "(100)", "cells_in_the_ending": 1, "outer_planes_before_relaxing": "Hf₂, Hf at 0.6 Å, HfGe at 1.2 Å, Hf at 1.5 Å", "on_the_relaxed_bare_face": "each element's outermost atom lies at a depth of 0.0 Å for Hf and 0.9 Å for Ge", "note": "The lattice lengths are the unstrained crystal's, and the bare levels the strained film's.", "bare_work_function_eV": 3.63}, "fit": "1 cell of Hf₃Ge(100) on 1 of Lu₂WO₆(100), with [001] along [010], in 57.8 Å² and 156 atoms; the film is strained by +2.0% and −3.4% in the plane and +0.5% along its normal", "values": {"electron_barrier_eV": 0.45, "hole_barrier_eV": 4.29, "work_of_separation_J_per_m2": 3.2, "shortest_distance_across_A": 2.0, "interface_dipole_eV": -0.45}, "standard_errors": {"work_of_separation_J_per_m2": 0.02, "electron_barrier_eV": 0.04, "hole_barrier_eV": 0.04, "interface_dipole_eV": 0.16, "shortest_distance_across_A": 0.02}, "definitions": {"electron_barrier_eV": "The substrate's conduction edge less the Fermi level.", "hole_barrier_eV": "The Fermi level less the substrate's valence edge.", "work_of_separation_J_per_m2": "The energy to part the interface into two relaxed slabs, with the film still strained.", "shortest_distance_across_A": "The shortest distance between an atom of the substrate and one of the film.", "interface_dipole_eV": "How far joining raises the film's levels against the substrate's, from where a common vacuum level puts them.", "standard_errors": "Rough allowances for tied endings, a field in a slab, charge in r²SCAN's bands or a semimetal's gap on the k-mesh. They aren't statistical, and leave out the method's own error."}, "search": ["the learned potential PET-MAD, with D3's dispersion, relaxed 120 placings of 6 pairs of endings, and has a work of separation of 3.17 J/m² for this one", "Lu₂WO₆ ends, before relaxing and in one cell of its face, in LuO₂, O₂ at 1.1 Å, W₂O₂ at 1.7 Å, Lu₂O₂ at 2.2 Å (the cut goes through a plane of Lu₂O₄, and leaves it partly filled, with LuO₂)", "Hf₃Ge ends, before relaxing and in one cell of its face, in Hf₂, Hf at 0.6 Å, HfGe at 1.2 Å, Hf at 1.5 Å"], "other_endings": ["in the same DFT with Lu₂WO₆ ending in another arrangement of the same planes, which ranks 0.12 J/m² behind: electron barrier 0.54 eV, hole barrier 4.21 eV, dipole −0.13 eV and work of separation 3.15 J/m², with a bare ionisation energy of 7.96 eV for Lu₂WO₆ and Hf–O nearest across (its joined cell's furthest atom, of W, moved 1.01 Å)", "in the same DFT with Lu₂WO₆ ending in another arrangement of the same planes and Hf₃Ge ending in HfGe, Hf₂ at 0.7 Å, Hf at 1.2 Å, HfGe at 1.8 Å, which ranks 0.75 J/m² behind: electron barrier 0.65 eV, hole barrier 4.09 eV, dipole −0.17 eV and work of separation 2.49 J/m², with a bare ionisation energy of 7.96 eV for Lu₂WO₆, a bare work function of 3.69 eV for Hf₃Ge and Hf–O nearest across (its joined cell's furthest atom, of O, moved 0.67 Å)", "another pair of endings ties with the first, in this ranking or in the potential's alone, so its values could have come first"], "bonding": "shortest distance across 2.00 Å (Hf–O, the film's atom first); contacts within 1.17 times their covalent radii and 0.7 Å of both atoms' shortest: Hf–O 17.3 per nm² at 2.00–2.64 Å, Ge–Lu 1.7 per nm² at 3.23 Å, Hf–Lu 1.7 per nm² at 3.43 Å", "structure": {"cell_A": [[5.209, 0.0, 0.0], [0.0, 11.105, 0.0], [0.0, 0.0, 51.84]], "symbols": "O O Lu O O O O W W O O Lu Lu O O O O Lu Lu O O O O Lu Lu O O W W O O O O O O Lu Lu O O O O O O W W O O Lu Lu O O O O Lu Lu O O O O Lu Lu O O W W O O O O O O Lu Lu O O O O O O W W O O Lu Lu O O O O Lu Lu O O O O Lu Lu O O W W O O O O Lu O O Ge Hf Hf Ge Hf Hf Hf Hf Ge Hf Hf Ge Hf Hf Hf Hf Ge Hf Hf Ge Hf Hf Hf Hf Ge Hf Hf Ge Hf Hf Hf Hf Ge Hf Hf Ge Hf Hf Hf Hf Ge Hf Hf Ge Hf Hf Hf Hf", "substrate_atoms": 108, "positions_from_the_learned_potential_A": [[4.83, 1.66, 6.8], [0.63, 6.9, 6.77], [1.06, 3.22, 7.38], [2.07, 5.02, 7.82], [3.1, 10.81, 7.59], [2.67, 2.42, 8.36], [2.71, 7.95, 8.45], [1.25, 6.79, 8.36], [4.01, 1.03, 8.3], [0.29, 8.32, 9.1], [5.17, 2.93, 9.07], [1.79, 9.83, 9.13], [3.55, 4.45, 9.31], [0.23, 0.31, 9.21], [5.1, 5.86, 9.35], [2.46, 6.07, 10.22], [2.91, 0.55, 10.08], [1.27, 1.98, 10.63], [4.01, 7.58, 10.5], [2.77, 3.5, 11.05], [2.45, 9.11, 11.03], [5.09, 9.33, 11.65], [0.14, 3.74, 11.68], [3.57, 10.83, 12.05], [1.64, 5.33, 12.04], [5.04, 1.34, 12.1], [0.17, 6.93, 12.11], [3.93, 3.01, 12.62], [1.28, 8.57, 12.62], [2.7, 7.25, 12.7], [2.5, 1.69, 12.7], [3.39, 4.67, 13.27], [1.82, 10.22, 13.27], [4.48, 10.68, 14.11], [0.73, 5.12, 14.11], [0.96, 1.07, 14.22], [4.25, 6.62, 14.22], [0.73, 8.11, 14.32], [4.48, 2.56, 14.32], [1.82, 3.02, 15.16], [3.39, 8.57, 15.16], [2.5, 0.44, 15.73], [2.7, 5.99, 15.73], [1.28, 4.67, 15.81], [3.93, 10.22, 15.81], [0.19, 6.33, 16.3], [5.02, 0.78, 16.3], [1.64, 7.95, 16.36], [3.57, 2.4, 16.36], [0.17, 9.49, 16.75], [5.04, 3.93, 16.75], [2.41, 4.15, 17.39], [2.8, 9.7, 17.39], [1.24, 0.11, 17.82], [3.97, 5.66, 17.82], [2.8, 1.61, 18.25], [2.41, 7.17, 18.25], [5.04, 7.38, 18.89], [0.17, 1.83, 18.89], [3.57, 8.92, 19.27], [1.64, 3.37, 19.27], [5.02, 10.54, 19.33], [0.19, 4.98, 19.33], [3.93, 1.09, 19.83], [1.28, 6.64, 19.83], [2.7, 5.32, 19.9], [2.5, 10.88, 19.9], [3.39, 2.75, 20.47], [1.82, 8.3, 20.47], [4.48, 8.76, 21.31], [0.73, 3.2, 21.31], [0.96, 10.25, 21.42], [4.25, 4.7, 21.42], [0.73, 6.19, 21.53], [4.48, 0.64, 21.53], [1.82, 1.09, 22.36], [3.39, 6.65, 22.36], [2.57, 9.64, 22.97], [2.66, 4.11, 22.96], [1.3, 2.74, 22.98], [3.93, 8.29, 22.99], [0.15, 4.37, 23.54], [5.11, 9.93, 23.43], [1.63, 6.02, 23.59], [3.61, 0.44, 23.58], [5.19, 7.43, 24.19], [0.04, 1.91, 24.19], [2.57, 2.21, 24.44], [2.66, 7.75, 24.49], [1.26, 9.27, 24.98], [3.89, 3.76, 25.02], [2.56, 10.92, 25.56], [2.56, 5.39, 25.66], [0.21, 6.29, 27.58], [4.86, 0.61, 27.06], [3.79, 7.26, 26.25], [1.4, 1.59, 26.13], [4.59, 9.27, 26.01], [0.22, 3.49, 26.58], [3.6, 10.29, 27.33], [1.61, 4.75, 27.51], [2.7, 3.16, 26.89], [2.17, 8.8, 27.07], [2.42, 0.75, 27.97], [2.72, 6.49, 27.98], [4.17, 2.41, 28.15], [0.17, 4.05, 29.01], [4.7, 8.92, 28.36], [2.56, 8.83, 45.07], [5.15, 8.06, 44.85], [5.12, 4.9, 44.3], [2.47, 4.1, 44.28], [3.74, 10.84, 43.63], [1.26, 1.8, 43.34], [2.64, 6.7, 43.33], [1.25, 9.54, 42.63], [0.08, 6.86, 42.43], [3.9, 2.84, 42.3], [1.29, 4.39, 41.58], [5.05, 0.41, 41.38], [3.88, 8.84, 41.21], [2.48, 0.57, 40.7], [3.99, 5.5, 40.35], [1.38, 7.57, 40.06], [2.77, 3.12, 39.63], [0.13, 2.39, 39.48], [0.13, 10.43, 38.88], [2.77, 9.69, 38.73], [1.42, 5.24, 38.3], [4.01, 7.32, 38.03], [2.47, 1.15, 37.67], [3.92, 3.99, 37.2], [5.03, 1.31, 36.94], [1.31, 8.41, 36.8], [3.88, 9.96, 36.09], [0.15, 5.95, 35.95], [1.27, 3.27, 35.69], [2.72, 6.1, 35.22], [1.18, 11.05, 34.86], [3.77, 2.05, 34.63], [2.43, 8.66, 34.16], [5.07, 7.92, 33.94], [5.12, 4.93, 33.32], [2.48, 4.17, 33.29], [3.77, 10.8, 32.89], [1.23, 1.81, 32.66], [2.73, 6.69, 32.1], [1.27, 9.5, 31.75], [0.18, 6.88, 31.27], [3.9, 2.76, 31.5], [1.5, 4.23, 30.54], [5.0, 0.48, 30.56], [3.9, 9.05, 30.23], [2.39, 0.49, 29.95], [3.9, 5.55, 29.34], [1.28, 7.84, 28.71]], "relaxed_positions_A": [[4.83, 1.66, 6.8], [0.63, 6.9, 6.77], [1.06, 3.22, 7.38], [2.07, 5.02, 7.82], [3.1, 10.81, 7.59], [2.67, 2.42, 8.36], [2.71, 7.95, 8.45], [1.25, 6.79, 8.36], [4.01, 1.03, 8.3], [0.29, 8.32, 9.1], [5.17, 2.93, 9.07], [1.79, 9.83, 9.13], [3.55, 4.45, 9.31], [0.23, 0.31, 9.21], [5.1, 5.86, 9.35], [2.46, 6.07, 10.22], [2.91, 0.55, 10.08], [1.27, 1.98, 10.63], [4.01, 7.58, 10.5], [2.77, 3.5, 11.05], [2.45, 9.11, 11.03], [5.09, 9.33, 11.65], [0.14, 3.74, 11.68], [3.57, 10.83, 12.05], [1.64, 5.33, 12.04], [5.04, 1.34, 12.1], [0.17, 6.93, 12.11], [3.93, 3.01, 12.62], [1.28, 8.57, 12.62], [2.7, 7.25, 12.7], [2.5, 1.69, 12.7], [3.39, 4.67, 13.27], [1.82, 10.22, 13.27], [4.48, 10.68, 14.11], [0.73, 5.12, 14.11], [0.96, 1.07, 14.22], [4.25, 6.62, 14.22], [0.73, 8.11, 14.32], [4.48, 2.56, 14.32], [1.82, 3.02, 15.16], [3.39, 8.57, 15.16], [2.5, 0.44, 15.73], [2.7, 5.99, 15.73], [1.28, 4.67, 15.81], [3.93, 10.22, 15.81], [0.19, 6.33, 16.3], [5.02, 0.78, 16.3], [1.64, 7.95, 16.36], [3.57, 2.4, 16.36], [0.17, 9.49, 16.75], [5.04, 3.93, 16.75], [2.41, 4.15, 17.39], [2.8, 9.7, 17.39], [1.24, 0.11, 17.82], [3.97, 5.66, 17.82], [2.8, 1.61, 18.25], [2.41, 7.17, 18.25], [5.04, 7.38, 18.89], [0.17, 1.83, 18.89], [3.57, 8.92, 19.27], [1.64, 3.37, 19.27], [5.02, 10.54, 19.33], [0.19, 4.98, 19.33], [3.93, 1.09, 19.83], [1.28, 6.64, 19.83], [2.7, 5.32, 19.9], [2.5, 10.88, 19.9], [3.39, 2.75, 20.47], [1.82, 8.3, 20.47], [4.48, 8.76, 21.31], [0.73, 3.2, 21.31], [0.96, 10.25, 21.42], [4.25, 4.7, 21.42], [0.73, 6.19, 21.53], [4.48, 0.64, 21.53], [1.82, 1.09, 22.36], [3.39, 6.65, 22.36], [2.55, 9.65, 22.93], [2.68, 4.13, 22.93], [1.3, 2.75, 22.99], [3.94, 8.3, 23.01], [0.17, 4.39, 23.54], [5.1, 9.95, 23.41], [1.67, 6.01, 23.6], [3.58, 0.44, 23.57], [5.24, 7.44, 24.15], [0.0, 1.91, 24.15], [2.56, 2.23, 24.43], [2.69, 7.77, 24.48], [1.26, 9.27, 24.95], [3.91, 3.75, 25.02], [2.53, 10.92, 25.48], [2.62, 5.42, 25.6], [0.28, 6.34, 27.45], [4.83, 0.61, 27.01], [3.83, 7.27, 26.25], [1.38, 1.58, 26.11], [4.59, 9.26, 25.95], [0.2, 3.4, 26.52], [3.58, 10.29, 27.26], [1.67, 4.78, 27.49], [2.68, 3.13, 26.82], [2.16, 8.84, 27.0], [2.42, 0.77, 27.88], [2.77, 6.57, 27.96], [4.15, 2.46, 28.08], [0.22, 4.09, 28.88], [4.65, 8.88, 28.28], [2.46, 8.81, 45.01], [5.05, 8.04, 44.79], [5.03, 4.88, 44.24], [2.38, 4.08, 44.22], [3.65, 10.82, 43.57], [1.16, 1.78, 43.28], [2.54, 6.68, 43.27], [1.15, 9.52, 42.57], [-0.01, 6.84, 42.37], [3.8, 2.82, 42.24], [1.19, 4.37, 41.52], [4.96, 0.39, 41.32], [3.78, 8.82, 41.15], [2.38, 0.55, 40.64], [3.89, 5.48, 40.29], [1.28, 7.55, 40.0], [2.67, 3.1, 39.58], [0.03, 2.37, 39.42], [0.03, 10.41, 38.82], [2.67, 9.67, 38.67], [1.32, 5.22, 38.24], [3.92, 7.3, 37.97], [2.37, 1.14, 37.61], [3.82, 3.97, 37.14], [4.94, 1.29, 36.88], [1.22, 8.4, 36.74], [3.79, 9.94, 36.03], [0.06, 5.93, 35.89], [1.18, 3.25, 35.63], [2.62, 6.08, 35.16], [1.08, 11.03, 34.8], [3.64, 2.01, 34.59], [2.32, 8.63, 34.1], [4.97, 7.89, 33.86], [5.0, 4.92, 33.27], [2.35, 4.16, 33.24], [3.64, 10.77, 32.8], [1.17, 1.77, 32.56], [2.66, 6.68, 32.05], [1.19, 9.5, 31.68], [0.12, 6.87, 31.19], [3.81, 2.7, 31.48], [1.41, 4.22, 30.54], [4.96, 0.46, 30.49], [3.86, 9.02, 30.14], [2.33, 0.47, 29.86], [3.8, 5.45, 29.28], [1.24, 7.84, 28.64]], "largest_force_eV_per_A": 0.012}, "notes_on_the_results": {"warnings": ["Lu₂WO₆'s bare levels, and so the dipole, are those of its partly filled plane, and may be far from a real surface's. So may the line-up, where the crystals hardly bond.", "The joined cell has rearranged, moving an atom of O in Lu₂WO₆ by 1.7 Å, and another search could end elsewhere."]}, "run_times": ["structure search with the learned potential PET-MAD and D3 (156 atoms): 1,160 s on 16 vCPUs (AMD EPYC).", "r²SCAN+rVV10 potentials and edges of a bulk crystal in our DFT code (36 atoms): 31 s on 16 vCPUs (AMD EPYC).", "HSE06 band edges of a bulk crystal in our DFT code (36 atoms): 98 s on 60 vCPUs (AMD EPYC).", "r²SCAN+rVV10 relaxation of a slab in our DFT code, 8 runs (108 to 156 atoms): 520 to 13,862 s each on 16 vCPUs (AMD EPYC).", "r²SCAN+rVV10 single point of a slab in our DFT code, 3 runs (156 atoms): 1,210 to 3,012 s each on 60 vCPUs (AMD EPYC, Intel Xeon).", "r²SCAN+rVV10 single point of a slab in our DFT code, 2 runs (108 atoms): 567 to 625 s each on 16 vCPUs (AMD EPYC, Intel Xeon).", "r²SCAN+rVV10 relaxation of a slab in our DFT code, 2 runs (48 atoms): 233 to 243 s each on 16 vCPUs (AMD EPYC, Intel Xeon).", "r²SCAN+rVV10 single point of a slab in our DFT code, 2 runs (48 atoms): 108 to 321 s each on 16 vCPUs (AMD EPYC)."]}